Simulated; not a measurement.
{"material": "Fm-3m Ni(111) on P-3m1 HfS₂(0001)", "family": "metals on semiconductors and insulators", "design": {"substrate": "HfS2", "film": "Ni", "fit": 1}, "method": "One abrupt interface between two stoichiometric slabs in vacuum, at 0 K, with the film strained to the substrate. Indices are on the axes of each space group's standard setting. Each crystal was relaxed beforehand in r²SCAN+rVV10 in VASP. The learned potential PET-MAD ranked its faces and endings, and with D3 chose the arrangement, and but for magnetic metals and some other magnets set the film's thinning and inner displacements and each slab's far face, which DFT holds as they are. r²SCAN+rVV10 in our DFT code (PAW, 480 eV, dipole correction) relaxed up to 6 Å on each side of the interface, and the same atoms of each slab alone, for up to three pairs of endings. The values are those of the pair with the highest work of separation less the cost of its two cuts, which is the potential's less what the bare slabs gain in DFT. Band edges are those of the unstrained bulk crystals in HSE06, plus any spin–orbit shift from r²SCAN in VASP, lined up by the atoms' potentials in each slab's middle, and followed to the interface along any field there.", "check_against_measurements": {"summary": "The barriers were compared with published measurements on 249 pairs, whatever face was measured and with a pair's two barriers related by its measured gap, and were 0.45 eV off for electrons and 0.53 for holes (root mean square), with the largest misses on wide gaps. Their differences between two substrates under one metal beat predicting none, though for electrons only narrowly without the gaps of over 5 eV, but those between two metals on one substrate didn't: they were 0.44 eV off against 0.38, though 70% of those measured at 0.2 eV or more had the right sign. The works were compared with those of 62 pairs, mostly from liquid drops on ceramics or glass and then raised by 28% (the median by which the solid metals' calculated surface energies exceed their liquids' measured surface tensions), and were 0.76 J/m² too high on average, most of all on nitrides, SiC and diamond, and their differences were worse than predicting none (1.04 against 0.54 J/m²). The dipole is unchecked. Where two metals' barriers were calculated to differ by 0.65 eV or more, the measured difference was typically a third of that, so a ranking of metals is the calculation's, and may not hold in real contacts. The 25 electron barriers that were calculated at 0.6 eV or less, with 1.5 eV or more for holes, were 0.5 eV too low on average. About a fifth of the library was added after this comparison: most of its magnets, ordered alloys and semimetals, every crystal of over 24 atoms, and those with Pr, Nd or a noble gas. Eleven electron barriers with those metals, seven of them Cr's, were then 0.77 eV off, or 0.43 without Cr on BN, which was 2.2 eV too low. Three more were stopped unfinished.", "properties": {"electron barrier": {"bar": "missed, with an error in a change of substrate of 0.63 eV, against a bar of 0.40 and 1.31 for predicting no change", "least_change_taken_as_resolved": "0.65 eV"}, "hole barrier": {"bar": "missed, with an error in a change of substrate of 0.80 eV, against a bar of 0.40 and 1.71 for predicting no change", "least_change_taken_as_resolved": "0.8 eV"}}, "failed": {"a barrier's change between two metals on one substrate": "an error of 0.44 eV, against a bar of 0.40 and 0.38 for predicting no change", "work of separation": "an error in a change of 1.04 J/m², against a bar of 0.45 and 0.54 for predicting no change"}}, "known_limit": "Against measurements of liquid metals on crystals with a gap, this method's works of separation did worse than predicting no change. They are those of ideal, clean faces, and can be many times the measured ones, above all on diamond, SiC and nitrides.", "warnings": ["Nothing tests how far the two crystals would react in time, or whether this interface could be grown. Other faces, endings or oxygen contents can give very different values."], "caution": "Some of these results are doubtful; see the notes after them.", "substrate": {"formula": "HfS2", "space_group": "P-3m1", "lattice_lengths_A": [3.63, 3.63, 5.885], "face": "(0001)", "cells_in_the_ending": 1, "outer_planes_before_relaxing": "S, Hf at 1.4 Å, S at 2.9 Å", "on_the_relaxed_bare_face": "each element's outermost atom lies at a depth of 0.0 Å for S and 1.4 Å for Hf", "hse06_gap_eV": 1.85, "r2scan_rvv10_gap_without_spin_orbit_coupling_eV": 1.33, "spin_orbit_coupling_included": true, "bare_ionisation_energy_eV": 6.81, "bare_electron_affinity_eV": 4.96}, "film": {"formula": "Ni", "space_group": "Fm-3m", "lattice_lengths_A": [3.469, 3.469, 3.469], "face": "(111)", "cells_in_the_ending": 1, "outer_planes_before_relaxing": "Ni, Ni at 2.0 Å", "note": "The lattice lengths are the unstrained crystal's, and the bare levels the strained film's.", "bare_work_function_eV": 5.05}, "fit": "9 cells of Ni(111) on 4 of HfS₂(0001), with [01-1] along [11-20], in 45.6 Å² and 102 atoms; the film is strained by −1.4% and −1.4% in the plane and +1.5% along its normal", "values": {"electron_barrier_eV": 0.26, "hole_barrier_eV": 1.59, "work_of_separation_J_per_m2": 1.24, "shortest_distance_across_A": 2.1, "interface_dipole_eV": -0.17}, "standard_errors": {"electron_barrier_eV": 0.2, "hole_barrier_eV": 0.2, "interface_dipole_eV": 0.2}, "definitions": {"electron_barrier_eV": "The substrate's conduction edge less the Fermi level.", "hole_barrier_eV": "The Fermi level less the substrate's valence edge.", "work_of_separation_J_per_m2": "The energy to part the interface into two relaxed slabs, with the film still strained.", "shortest_distance_across_A": "The shortest distance between an atom of the substrate and one of the film.", "interface_dipole_eV": "How far joining raises the film's levels against the substrate's, from where a common vacuum level puts them.", "standard_errors": "Rough allowances for tied endings, a field in a slab, charge in r²SCAN's bands or a semimetal's gap on the k-mesh. They aren't statistical, and leave out the method's own error."}, "search": ["the learned potential PET-MAD, with D3's dispersion, relaxed 32 placings, and has a work of separation of 1.74 J/m² for this one", "HfS₂ ends, before relaxing and in one cell of its face, in S, Hf at 1.4 Å, S at 2.9 Å", "in the search, ferromagnetic Ni kept its bulk's structure throughout"], "other_endings": [], "bonding": "shortest distance across 2.10 Å (Ni–S, the film's atom first); contacts within 1.17 times their covalent radii and 0.7 Å of both atoms' shortest: Ni–S 15.3 per nm² at 2.10–2.30 Å", "structure": {"cell_A": [[7.26, 0.0, 0.0], [-3.63, 6.287, 0.0], [0.0, 0.0, 46.08]], "symbols": "S Hf S S Hf S S Hf S S Hf S S Hf S S Hf S S Hf S S Hf S S Hf S S Hf S S Hf S S Hf S S Hf S S Hf S S Hf S S Hf S Ni Ni Ni Ni Ni Ni Ni Ni Ni Ni Ni Ni Ni Ni Ni Ni Ni Ni Ni Ni Ni Ni Ni Ni Ni Ni Ni Ni Ni Ni Ni Ni Ni Ni Ni Ni Ni Ni Ni Ni Ni Ni Ni Ni Ni Ni Ni Ni Ni Ni Ni Ni Ni Ni", "substrate_atoms": 48, "positions_from_the_learned_potential_A": [[1.81, 1.04, 6.78], [3.62, 6.27, 8.22], [-0.0, 2.09, 9.65], [1.81, 1.05, 12.66], [0.0, 0.0, 14.1], [-0.0, 2.1, 15.54], [1.81, 1.05, 18.55], [0.0, 0.0, 19.99], [-0.0, 2.1, 21.42], [1.79, 1.04, 24.35], [3.62, 6.23, 25.78], [-0.01, 2.09, 27.08], [-0.0, 4.18, 6.78], [5.44, 3.13, 8.22], [-1.82, 5.23, 9.65], [-0.0, 4.19, 12.66], [5.44, 3.14, 14.1], [-1.81, 5.24, 15.54], [-0.0, 4.19, 18.55], [5.44, 3.14, 19.99], [-1.81, 5.24, 21.42], [0.0, 4.16, 24.34], [5.4, 3.15, 25.75], [-1.77, 5.24, 27.27], [5.44, 1.04, 6.78], [-0.01, 6.27, 8.22], [3.63, 2.09, 9.65], [5.44, 1.05, 12.66], [3.63, 0.0, 14.1], [3.63, 2.1, 15.54], [5.44, 1.05, 18.55], [3.63, 0.0, 19.99], [3.63, 2.1, 21.42], [5.46, 1.03, 24.35], [-0.01, 6.27, 25.68], [3.64, 2.03, 27.27], [3.63, 4.18, 6.78], [1.81, 3.13, 8.22], [1.81, 5.23, 9.65], [3.63, 4.19, 12.66], [1.81, 3.14, 14.1], [1.81, 5.24, 15.54], [3.63, 4.19, 18.55], [1.81, 3.14, 19.99], [1.81, 5.24, 21.42], [3.62, 4.18, 24.3], [1.86, 3.15, 25.76], [1.76, 5.25, 27.27], [3.66, 5.55, 39.3], [0.03, 0.66, 37.26], [2.45, 6.25, 35.23], [3.66, 5.55, 33.2], [0.03, 0.66, 31.17], [2.45, 6.25, 29.13], [1.24, 1.36, 39.3], [1.24, 2.76, 37.26], [0.03, 2.06, 35.23], [1.24, 1.36, 33.2], [1.24, 2.76, 31.17], [0.03, 2.06, 29.13], [2.45, 3.46, 39.3], [2.45, 4.85, 37.26], [1.24, 4.16, 35.23], [2.45, 3.46, 33.2], [2.45, 4.85, 31.17], [1.24, 4.16, 29.13], [-1.18, 5.55, 39.3], [2.45, 0.66, 37.26], [-2.39, 6.25, 35.23], [-1.18, 5.55, 33.2], [2.45, 0.66, 31.17], [-2.39, 6.25, 29.13], [3.66, 1.36, 39.3], [3.66, 2.76, 37.26], [2.45, 2.06, 35.23], [3.66, 1.36, 33.2], [3.66, 2.76, 31.17], [2.45, 2.06, 29.13], [4.87, 3.46, 39.3], [-2.39, 4.85, 37.26], [3.66, 4.16, 35.23], [4.87, 3.46, 33.2], [-2.39, 4.85, 31.17], [3.66, 4.16, 29.13], [1.24, 5.55, 39.3], [4.87, 0.66, 37.26], [0.03, 6.25, 35.23], [1.24, 5.55, 33.2], [4.87, 0.66, 31.17], [0.03, 6.25, 29.13], [6.08, 1.36, 39.3], [-1.18, 2.76, 37.26], [4.87, 2.06, 35.23], [6.08, 1.36, 33.2], [-1.18, 2.76, 31.17], [4.87, 2.06, 29.13], [0.03, 3.46, 39.3], [0.03, 4.85, 37.26], [-1.18, 4.16, 35.23], [0.03, 3.46, 33.2], [0.03, 4.85, 31.17], [-1.18, 4.16, 29.13]], "relaxed_positions_A": [[1.81, 1.04, 6.78], [3.62, 6.27, 8.22], [-0.0, 2.09, 9.65], [1.81, 1.05, 12.66], [0.0, 0.0, 14.1], [0.0, 2.1, 15.54], [1.81, 1.05, 18.55], [0.0, 0.0, 19.99], [0.0, 2.1, 21.42], [1.79, 1.05, 24.29], [3.63, 6.25, 25.74], [-0.0, 2.08, 27.1], [-0.0, 4.18, 6.78], [5.44, 3.13, 8.22], [-1.82, 5.23, 9.65], [0.0, 4.19, 12.66], [5.44, 3.14, 14.1], [-1.81, 5.24, 15.54], [0.0, 4.19, 18.55], [5.44, 3.14, 19.99], [-1.81, 5.24, 21.42], [0.0, 4.15, 24.29], [5.42, 3.14, 25.72], [-1.75, 5.25, 27.22], [5.44, 1.04, 6.78], [-0.01, 6.27, 8.22], [3.63, 2.09, 9.65], [5.44, 1.05, 12.66], [3.63, 0.0, 14.1], [3.63, 2.1, 15.54], [5.44, 1.05, 18.55], [3.63, 0.0, 19.99], [3.63, 2.1, 21.42], [5.47, 1.05, 24.29], [0.0, 6.27, 25.61], [3.64, 2.01, 27.21], [3.63, 4.18, 6.78], [1.81, 3.13, 8.22], [1.81, 5.23, 9.65], [3.63, 4.19, 12.66], [1.81, 3.14, 14.1], [1.81, 5.24, 15.54], [3.63, 4.19, 18.55], [1.81, 3.14, 19.99], [1.81, 5.24, 21.42], [3.63, 4.18, 24.29], [1.84, 3.14, 25.73], [1.75, 5.26, 27.22], [3.65, 5.56, 39.29], [0.02, 0.67, 37.26], [2.44, 6.25, 35.23], [3.66, 5.56, 33.22], [0.03, 0.65, 31.18], [2.45, 6.24, 29.16], [1.23, 1.36, 39.29], [1.23, 2.76, 37.26], [0.02, 2.06, 35.23], [1.24, 1.36, 33.2], [1.24, 2.76, 31.18], [0.02, 2.06, 29.21], [2.44, 3.46, 39.29], [2.44, 4.86, 37.26], [1.23, 4.16, 35.23], [2.44, 3.46, 33.22], [2.45, 4.85, 31.23], [1.25, 4.16, 29.16], [-1.19, 5.56, 39.29], [2.44, 0.67, 37.26], [-2.4, 6.25, 35.23], [-1.18, 5.55, 33.21], [2.45, 0.66, 31.18], [-2.4, 6.24, 29.17], [3.65, 1.36, 39.29], [3.65, 2.76, 37.26], [2.44, 2.06, 35.23], [3.66, 1.36, 33.21], [3.66, 2.76, 31.23], [2.46, 2.08, 29.17], [4.86, 3.46, 39.29], [-2.4, 4.86, 37.26], [3.65, 4.16, 35.23], [4.87, 3.46, 33.22], [-2.39, 4.85, 31.23], [3.65, 4.16, 29.3], [1.23, 5.56, 39.29], [4.86, 0.67, 37.26], [0.02, 6.25, 35.23], [1.24, 5.55, 33.2], [4.87, 0.66, 31.18], [0.03, 6.25, 29.18], [6.07, 1.36, 39.29], [-1.19, 2.76, 37.26], [4.86, 2.06, 35.23], [6.08, 1.36, 33.2], [-1.19, 2.76, 31.18], [4.85, 2.08, 29.17], [0.02, 3.46, 39.29], [0.02, 4.86, 37.26], [-1.19, 4.16, 35.23], [0.03, 3.46, 33.2], [0.03, 4.85, 31.18], [-1.2, 4.16, 29.17]], "largest_force_eV_per_A": 0.026}, "notes_on_the_results": {"warnings": ["The Fermi level has reached r²SCAN's own conduction band, whose carriers hold it back, so the barriers are less sure. The edges are read just behind the relaxed atoms."]}, "run_times": ["structure search with the learned potential PET-MAD and D3 (102 atoms): 121 s on 16 vCPUs (AMD EPYC).", "r²SCAN+rVV10 potentials and edges of a bulk crystal in our DFT code (3 atoms): 5 s on 16 vCPUs (AMD EPYC).", "HSE06 band edges of a bulk crystal in our DFT code (3 atoms): 8 s on 16 vCPUs (AMD EPYC).", "r²SCAN+rVV10 relaxation of a slab in our DFT code, 3 runs (48 to 102 atoms): 23 to 2,845 s each on 16 vCPUs (AMD EPYC, Intel Xeon).", "r²SCAN+rVV10 single point of a slab in our DFT code (102 atoms): 642 s on 60 vCPUs (AMD EPYC).", "r²SCAN+rVV10 single point of a slab in our DFT code, 2 runs (48 to 54 atoms): 37 to 428 s each on 16 vCPUs (AMD EPYC)."]}